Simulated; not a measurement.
{"material": "R32 Ni₃Se₂(10-11) on F-43m VFeSb(110)", "family": "metals on semiconductors and insulators", "design": {"substrate": "VFeSb", "film": "Ni3Se2", "fit": 1}, "method": "One abrupt interface between two stoichiometric slabs in vacuum, at 0 K, with the film strained to the substrate. Indices are on the axes of each space group's standard setting. Each crystal was relaxed beforehand in r²SCAN+rVV10 in VASP. The learned potential PET-MAD ranked its faces and endings, and with D3 chose the arrangement, and but for magnetic metals and some other magnets set the film's thinning and inner displacements and each slab's far face, which DFT holds as they are. r²SCAN+rVV10 in our DFT code (PAW, 480 eV, dipole correction) relaxed up to 6 Å on each side of the interface, and the same atoms of each slab alone, for up to three pairs of endings. The values are those of the pair with the highest work of separation less the cost of its two cuts, which is the potential's less what the bare slabs gain in DFT. Band edges are those of the unstrained bulk crystals in HSE06, plus any spin–orbit shift from r²SCAN in VASP, lined up by the atoms' potentials in each slab's middle, and followed to the interface along any field there.", "check_against_measurements": {"summary": "The barriers were compared with published measurements on 249 pairs, whatever face was measured and with a pair's two barriers related by its measured gap, and were 0.45 eV off for electrons and 0.53 for holes (root mean square), with the largest misses on wide gaps. Their differences between two substrates under one metal beat predicting none, though for electrons only narrowly without the gaps of over 5 eV, but those between two metals on one substrate didn't: they were 0.44 eV off against 0.38, though 70% of those measured at 0.2 eV or more had the right sign. The works were compared with those of 62 pairs, mostly from liquid drops on ceramics or glass and then raised by 28% (the median by which the solid metals' calculated surface energies exceed their liquids' measured surface tensions), and were 0.76 J/m² too high on average, most of all on nitrides, SiC and diamond, and their differences were worse than predicting none (1.04 against 0.54 J/m²). The dipole is unchecked. Where two metals' barriers were calculated to differ by 0.65 eV or more, the measured difference was typically a third of that, so a ranking of metals is the calculation's, and may not hold in real contacts. The 25 electron barriers that were calculated at 0.6 eV or less, with 1.5 eV or more for holes, were 0.5 eV too low on average. About a fifth of the library was added after this comparison: most of its magnets, ordered alloys and semimetals, every crystal of over 24 atoms, and those with Pr, Nd or a noble gas. Eleven electron barriers with those metals, seven of them Cr's, were then 0.77 eV off, or 0.43 without Cr on BN, which was 2.2 eV too low. Three more were stopped unfinished.", "properties": {"electron barrier": {"bar": "missed, with an error in a change of substrate of 0.63 eV, against a bar of 0.40 and 1.31 for predicting no change", "least_change_taken_as_resolved": "0.65 eV"}, "hole barrier": {"bar": "missed, with an error in a change of substrate of 0.80 eV, against a bar of 0.40 and 1.71 for predicting no change", "least_change_taken_as_resolved": "0.8 eV"}}, "failed": {"a barrier's change between two metals on one substrate": "an error of 0.44 eV, against a bar of 0.40 and 0.38 for predicting no change", "work of separation": "an error in a change of 1.04 J/m², against a bar of 0.45 and 0.54 for predicting no change"}}, "known_limit": "Against measurements of liquid metals on crystals with a gap, this method's works of separation did worse than predicting no change. They are those of ideal, clean faces, and can be many times the measured ones, above all on diamond, SiC and nitrides. Our DFT code often warns that a k-mesh, which is shifted off Γ, lacks the crystal's symmetry. For 107 bulk crystals with that warning, the HSE06 gaps were within 0.1 eV of VASP's. Its effect on the slabs is untested.", "warnings": ["Nothing tests how far the two crystals would react in time, or whether this interface could be grown. Other faces, endings or oxygen contents can give very different values."], "caution": "Some of these results are doubtful; see the notes after them.", "substrate": {"formula": "VFeSb", "space_group": "F-43m", "lattice_lengths_A": [5.738, 5.738, 5.738], "face": "(110)", "cells_in_the_ending": 1, "outer_planes_before_relaxing": "VFeSb, VFeSb at 2.0 Å", "on_the_relaxed_bare_face": "each element's outermost atom lies at a depth of 0.0 Å for Sb, 0.4 Å for Fe and 0.5 Å for V", "hse06_gap_eV": 1.44, "r2scan_rvv10_gap_without_spin_orbit_coupling_eV": 0.6, "spin_orbit_coupling_included": true, "bare_ionisation_energy_eV": 4.93, "bare_electron_affinity_eV": 3.48}, "film": {"formula": "Ni3Se2", "space_group": "R32", "lattice_lengths_A": [5.96, 5.96, 7.173], "face": "(10-11)", "cells_in_the_ending": 1, "outer_planes_before_relaxing": "NiSe, Ni at 1.1 Å, NiSe at 2.1 Å", "on_the_relaxed_bare_face": "each element's outermost atom lies at a depth of 0.0 Å for Se and 0.3 Å for Ni", "note": "The lattice lengths are the unstrained crystal's, and the bare levels the strained film's.", "bare_work_function_eV": 4.63}, "fit": "4 cells of Ni₃Se₂(10-11) on 3 of VFeSb(110), with [10-1-2] along [001], in 69.9 Å² and 159 atoms; the film is strained by +2.1% and −2.6% in the plane and +0.4% along its normal", "values": {"electron_barrier_eV": 0.66, "hole_barrier_eV": 0.78, "work_of_separation_J_per_m2": 1.79, "shortest_distance_across_A": 2.32, "interface_dipole_eV": 0.49}, "standard_errors": {}, "definitions": {"electron_barrier_eV": "The substrate's conduction edge less the Fermi level.", "hole_barrier_eV": "The Fermi level less the substrate's valence edge.", "work_of_separation_J_per_m2": "The energy to part the interface into two relaxed slabs, with the film still strained.", "shortest_distance_across_A": "The shortest distance between an atom of the substrate and one of the film.", "interface_dipole_eV": "How far joining raises the film's levels against the substrate's, from where a common vacuum level puts them."}, "search": ["the learned potential PET-MAD, with D3's dispersion, relaxed 32 placings, and has a work of separation of 2.02 J/m² for this one", "VFeSb ends, before relaxing and in one cell of its face, in VFeSb, VFeSb at 2.0 Å", "Ni₃Se₂ ends, before relaxing and in one cell of its face, in NiSe, Ni at 1.1 Å, NiSe at 2.1 Å", "Ni₃Se₂ is chiral, and the search may have laid it in either hand"], "other_endings": [], "bonding": "shortest distance across 2.32 Å (Se–Fe, the film's atom first); contacts within 1.17 times their covalent radii and 0.7 Å of both atoms' shortest: Se–Fe 2.9 per nm² at 2.32–2.44 Å, Se–V 4.3 per nm² at 2.45–2.69 Å, Ni–V 7.2 per nm² at 2.48–3.13 Å, Ni–Sb 4.3 per nm² at 2.49–2.60 Å, Ni–Fe 4.3 per nm² at 2.55–2.60 Å, Se–Sb 4.3 per nm² at 2.91–2.98 Å", "structure": {"cell_A": [[0.0, 5.738, 0.0], [-12.173, 0.0, 0.0], [0.0, 0.0, 48.0]], "symbols": "V Fe Sb V Fe Sb V Fe Sb V Fe Sb V Fe Sb V Fe Sb V Fe Sb V Fe Sb V Fe Sb V Fe Sb V Fe Sb V Fe Sb V Fe Sb V Fe Sb V Fe Sb V Fe Sb V Fe Sb V Fe Sb V Fe Sb V Fe Sb V Fe Sb V Fe Sb V Fe Sb V Fe Sb V Fe Sb V Fe Sb V Fe Sb V Fe Sb V Fe Sb V Fe Sb V Fe Sb V Fe Sb V Fe Sb Se Ni Ni Ni Se Se Ni Ni Ni Se Se Ni Ni Ni Se Se Ni Ni Ni Se Se Ni Ni Ni Se Se Ni Ni Ni Se Se Ni Ni Ni Se Se Ni Ni Ni Se Se Ni Ni Ni Se Se Ni Ni Ni Se Se Ni Ni Ni Se Se Ni Ni Ni Se", "substrate_atoms": 99, "positions_from_the_learned_potential_A": [[-8.12, 5.59, 7.81], [-6.09, 4.2, 7.81], [-8.12, 2.68, 7.38], [-6.09, 2.85, 9.51], [-8.12, 1.35, 9.59], [-6.09, 5.71, 9.72], [-8.11, 5.7, 11.7], [-6.09, 4.27, 11.72], [-8.12, 2.83, 11.61], [-6.09, 2.87, 13.68], [-8.12, 1.43, 13.68], [-6.09, 0.0, 13.68], [-8.12, 0.0, 15.71], [-6.09, 4.3, 15.71], [-8.12, 2.87, 15.71], [-6.09, 2.87, 17.74], [-8.12, 1.43, 17.74], [-6.09, 0.0, 17.74], [-8.12, 0.0, 19.77], [-6.09, 4.3, 19.77], [-8.12, 2.87, 19.77], [-6.09, 2.87, 21.8], [-8.12, 1.43, 21.8], [-6.09, 0.0, 21.8], [-8.12, 5.72, 23.83], [-6.11, 4.28, 23.84], [-8.14, 2.84, 23.84], [-6.09, 2.9, 25.79], [-8.09, 1.44, 25.92], [-6.05, 0.03, 25.83], [-8.03, 0.1, 27.89], [-6.06, 4.55, 27.94], [-8.08, 3.09, 27.75], [-4.06, 5.59, 7.81], [-2.03, 4.2, 7.81], [-4.06, 2.68, 7.38], [-2.03, 2.85, 9.51], [-4.06, 1.35, 9.59], [-2.03, 5.71, 9.72], [-4.06, 5.7, 11.7], [-2.03, 4.27, 11.72], [-4.06, 2.83, 11.61], [-2.03, 2.87, 13.68], [-4.06, 1.43, 13.68], [-2.03, 0.0, 13.68], [-4.06, 0.0, 15.71], [-2.03, 4.3, 15.71], [-4.06, 2.87, 15.71], [-2.03, 2.87, 17.74], [-4.06, 1.43, 17.74], [-2.03, 0.0, 17.74], [-4.06, 0.0, 19.77], [-2.03, 4.3, 19.77], [-4.06, 2.87, 19.77], [-2.03, 2.87, 21.8], [-4.06, 1.43, 21.8], [-2.03, 0.0, 21.8], [-4.05, 0.01, 23.81], [-2.04, 4.29, 23.79], [-4.05, 2.88, 23.81], [-1.98, 2.87, 25.86], [-4.05, 1.42, 25.8], [-2.06, 5.73, 25.8], [-3.96, 0.02, 27.99], [-1.98, 4.23, 27.75], [-4.13, 2.9, 27.72], [-0.0, 5.59, 7.81], [-10.14, 4.2, 7.81], [-0.0, 2.68, 7.38], [-10.14, 2.85, 9.51], [-0.0, 1.35, 9.59], [-10.15, 5.71, 9.72], [-12.17, 5.7, 11.7], [-10.15, 4.27, 11.72], [-0.0, 2.83, 11.61], [-10.14, 2.87, 13.68], [0.0, 1.43, 13.68], [-10.14, 0.0, 13.68], [0.0, 0.0, 15.71], [-10.14, 4.3, 15.71], [0.0, 2.87, 15.71], [-10.14, 2.87, 17.74], [0.0, 1.43, 17.74], [-10.14, 0.0, 17.74], [0.0, 0.0, 19.77], [-10.14, 4.3, 19.77], [0.0, 2.87, 19.77], [-10.14, 2.87, 21.8], [0.0, 1.43, 21.8], [-10.14, 0.0, 21.8], [-12.16, 0.0, 23.83], [-10.13, 4.31, 23.82], [-12.17, 2.88, 23.81], [-10.22, 2.85, 25.89], [-12.17, 1.36, 25.76], [-10.12, 5.72, 25.88], [-0.07, 5.4, 27.75], [-10.29, 4.2, 27.81], [-0.04, 2.52, 27.94], [-11.5, 1.44, 40.62], [-0.21, 5.07, 40.33], [-0.87, 2.86, 39.48], [-9.14, 3.66, 38.38], [-11.46, 4.24, 38.36], [-11.43, 1.54, 36.32], [-0.03, 5.05, 36.3], [-0.84, 2.89, 35.25], [-9.18, 3.62, 34.24], [-11.46, 4.29, 34.16], [-11.5, 1.63, 32.12], [-0.08, 5.15, 32.12], [-0.78, 3.04, 30.91], [-0.13, 0.88, 29.92], [-11.32, 4.51, 29.98], [-5.41, 1.44, 40.62], [-6.29, 5.07, 40.33], [-6.96, 2.86, 39.48], [-3.05, 3.66, 38.38], [-5.37, 4.24, 38.36], [-5.35, 1.54, 36.32], [-6.12, 5.05, 36.3], [-6.92, 2.89, 35.25], [-3.06, 3.59, 34.18], [-5.33, 4.24, 34.19], [-5.32, 1.41, 32.11], [-6.16, 4.98, 32.15], [-6.96, 2.75, 31.16], [-6.17, 0.53, 29.86], [-5.42, 4.1, 30.11], [-2.37, 4.31, 40.62], [-3.25, 2.2, 40.33], [-3.92, 5.72, 39.48], [-0.01, 0.79, 38.38], [-2.33, 1.37, 38.36], [-2.3, 4.41, 36.32], [-3.07, 2.18, 36.3], [-3.88, 0.02, 35.25], [-0.04, 0.78, 34.21], [-2.31, 1.38, 34.16], [-2.32, 4.34, 32.08], [-3.02, 2.09, 32.02], [-3.92, 5.63, 30.94], [-3.07, 3.46, 29.9], [-2.43, 1.17, 29.83], [-8.45, 4.31, 40.62], [-9.34, 2.2, 40.33], [-10.0, 5.72, 39.48], [-6.1, 0.79, 38.38], [-8.41, 1.37, 38.36], [-8.39, 4.41, 36.32], [-9.16, 2.18, 36.3], [-9.97, 0.02, 35.25], [-6.11, 0.73, 34.21], [-8.39, 1.39, 34.18], [-8.41, 4.37, 32.19], [-9.22, 2.19, 32.18], [-9.93, 0.09, 31.18], [-9.13, 3.6, 30.03], [-8.37, 1.29, 30.02]], "relaxed_positions_A": [[-8.12, 5.59, 7.81], [-6.09, 4.2, 7.81], [-8.12, 2.68, 7.38], [-6.09, 2.85, 9.51], [-8.12, 1.35, 9.59], [-6.09, 5.71, 9.72], [-8.11, 5.7, 11.7], [-6.09, 4.27, 11.72], [-8.12, 2.83, 11.61], [-6.09, 2.87, 13.68], [-8.12, 1.43, 13.68], [-6.09, 0.0, 13.68], [-8.12, 0.0, 15.71], [-6.09, 4.3, 15.71], [-8.12, 2.87, 15.71], [-6.09, 2.87, 17.74], [-8.12, 1.43, 17.74], [-6.09, 0.0, 17.74], [-8.12, 0.0, 19.77], [-6.09, 4.3, 19.77], [-8.12, 2.87, 19.77], [-6.09, 2.87, 21.8], [-8.12, 1.43, 21.8], [-6.09, 0.0, 21.8], [-8.12, 5.73, 23.83], [-6.1, 4.3, 23.85], [-8.13, 2.85, 23.84], [-6.09, 2.93, 25.82], [-8.1, 1.47, 25.93], [-6.06, 0.06, 25.85], [-8.05, 0.09, 27.96], [-6.07, 4.57, 27.97], [-8.09, 3.09, 27.76], [-4.06, 5.59, 7.81], [-2.03, 4.2, 7.81], [-4.06, 2.68, 7.38], [-2.03, 2.85, 9.51], [-4.06, 1.35, 9.59], [-2.03, 5.71, 9.72], [-4.06, 5.7, 11.7], [-2.03, 4.27, 11.72], [-4.06, 2.83, 11.61], [-2.03, 2.87, 13.68], [-4.06, 1.43, 13.68], [-2.03, 0.0, 13.68], [-4.06, 0.0, 15.71], [-2.03, 4.3, 15.71], [-4.06, 2.87, 15.71], [-2.03, 2.87, 17.74], [-4.06, 1.43, 17.74], [-2.03, 0.0, 17.74], [-4.06, 0.0, 19.77], [-2.03, 4.3, 19.77], [-4.06, 2.87, 19.77], [-2.03, 2.87, 21.8], [-4.06, 1.43, 21.8], [-2.03, 0.0, 21.8], [-4.05, 0.02, 23.82], [-2.04, 4.31, 23.81], [-4.05, 2.88, 23.82], [-1.98, 2.89, 25.87], [-4.05, 1.46, 25.84], [-2.06, 5.75, 25.82], [-3.98, 0.03, 28.02], [-1.97, 4.27, 27.78], [-4.11, 2.91, 27.75], [-0.0, 5.59, 7.81], [-10.14, 4.2, 7.81], [-0.0, 2.68, 7.38], [-10.14, 2.85, 9.51], [-0.0, 1.35, 9.59], [-10.15, 5.71, 9.72], [-12.17, 5.7, 11.7], [-10.15, 4.27, 11.72], [-0.0, 2.83, 11.61], [-10.14, 2.87, 13.68], [0.0, 1.43, 13.68], [-10.14, 0.0, 13.68], [0.0, 0.0, 15.71], [-10.14, 4.3, 15.71], [0.0, 2.87, 15.71], [-10.14, 2.87, 17.74], [0.0, 1.43, 17.74], [-10.14, 0.0, 17.74], [0.0, 0.0, 19.77], [-10.14, 4.3, 19.77], [0.0, 2.87, 19.77], [-10.14, 2.87, 21.8], [0.0, 1.43, 21.8], [-10.14, 0.0, 21.8], [-12.16, 0.01, 23.83], [-10.13, 4.32, 23.84], [-12.17, 2.89, 23.81], [-10.21, 2.87, 25.89], [-12.17, 1.39, 25.78], [-10.11, 5.75, 25.88], [-0.06, 5.46, 27.75], [-10.28, 4.23, 27.84], [-0.04, 2.56, 27.94], [-11.51, 1.41, 40.64], [-0.22, 5.03, 40.35], [-0.89, 2.82, 39.5], [-9.16, 3.62, 38.4], [-11.47, 4.21, 38.39], [-11.45, 1.5, 36.35], [-0.05, 5.02, 36.33], [-0.85, 2.86, 35.28], [-9.19, 3.59, 34.27], [-11.47, 4.27, 34.19], [-11.5, 1.6, 32.13], [-0.08, 5.13, 32.12], [-0.82, 3.0, 30.96], [-0.09, 0.89, 29.93], [-11.35, 4.5, 30.02], [-5.43, 1.41, 40.64], [-6.31, 5.03, 40.35], [-6.98, 2.82, 39.5], [-3.07, 3.62, 38.4], [-5.39, 4.21, 38.39], [-5.36, 1.5, 36.35], [-6.13, 5.02, 36.33], [-6.94, 2.86, 35.28], [-3.08, 3.56, 34.22], [-5.35, 4.22, 34.22], [-5.32, 1.42, 32.13], [-6.16, 4.99, 32.18], [-6.96, 2.78, 31.2], [-6.14, 0.56, 29.9], [-5.42, 4.11, 30.14], [-2.38, 4.28, 40.64], [-3.27, 2.17, 40.35], [-3.93, 5.69, 39.5], [-0.03, 0.76, 38.4], [-2.34, 1.34, 38.39], [-2.32, 4.37, 36.35], [-3.09, 2.15, 36.33], [-3.9, -0.01, 35.28], [-0.04, 0.75, 34.24], [-2.32, 1.35, 34.18], [-2.34, 4.33, 32.13], [-3.03, 2.09, 32.04], [-3.92, 5.65, 30.96], [-3.08, 3.48, 29.95], [-2.4, 1.18, 29.87], [-8.47, 4.28, 40.64], [-9.35, 2.17, 40.35], [-10.02, 5.69, 39.5], [-6.11, 0.76, 38.4], [-8.43, 1.34, 38.39], [-8.4, 4.37, 36.35], [-9.18, 2.15, 36.33], [-9.98, -0.01, 35.28], [-6.12, 0.71, 34.25], [-8.41, 1.37, 34.2], [-8.41, 4.38, 32.22], [-9.22, 2.2, 32.17], [-9.92, 0.07, 31.14], [-9.1, 3.64, 30.02], [-8.35, 1.33, 30.05]], "largest_force_eV_per_A": 0.046}, "notes_on_the_results": {"warnings": ["The slab of VFeSb carries a field, by which its levels are put 0.20 eV lower at the interface than in its middle. The values are less sure for that.", "Alone, the slab of VFeSb has states deep in its gap, as a face that isn't fully reconstructed does. Its bare levels, the dipole and the work may therefore be far from a real surface's, and so may the line-up where the crystals hardly bond."]}, "run_times": ["structure search with the learned potential PET-MAD and D3 (159 atoms): 358 s on 16 vCPUs (AMD EPYC).", "r²SCAN+rVV10 potentials and edges of a bulk crystal in our DFT code (3 atoms): 7 s on 16 vCPUs (Intel Xeon).", "HSE06 band edges of a bulk crystal in our DFT code (3 atoms): 13 s on 16 vCPUs (AMD EPYC).", "r²SCAN+rVV10 relaxation of a slab in our DFT code, 3 runs (60 to 159 atoms): 121 to 1,435 s each on 16 vCPUs (Intel Xeon).", "r²SCAN+rVV10 single point of a slab in our DFT code (159 atoms): 544 s on 60 vCPUs (Intel Xeon).", "r²SCAN+rVV10 single point of a slab in our DFT code, 2 runs (60 to 99 atoms): 132 to 180 s each on 16 vCPUs (Intel Xeon)."]}